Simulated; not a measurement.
{"property": "segregation of a dopant, solute or vacancy to a planar fault", "host": "TiN", "host_structure": "rock-salt", "fault": "top of the slip by 1/2[1 -1 0] on (1 1 0)", "guest": "B on a site of N", "series": ["Guests on sites of N at the top of the slip by 1/2[1 -1 0] on (1 1 0) in rock-salt TiN"], "definition": "A segregation energy is that of the cell with the guest at a site, less that with it at the reference, 11.4 Å from the fault's middle. A negative one means that the fault binds the guest. The crystal has slipped by 0.50 of the vector, where its energy is highest, so a negative one lowers the barrier to slip.", "method": "r²SCAN in our DFT code, with plane waves and PAW, in a fixed periodic cell of 120 sites, in which the faults lie 23 Å apart and the guest 7.3 Å from its images. The learned potential PET-MAD, which knows no charge, relaxed 15 starts, with the guest or its neighbours pushed off each site. r²SCAN relaxed every atom, from each ideal site, keeping each start's symmetry, with each atomic plane's centre held sideways. The plane waves faded out smoothly about a cutoff of 510 eV, with Gaussian smearing of 0.2 eV, and energies are taken to zero width. It was relaxed on 4×4×1 k-points, and its energy is on 10×10×2. Our DFT code's search for lower electronic states ran on each final structure, on the coarser mesh, and included magnetic ones. PBEsol and RPBE repeated the main sites as single points on r²SCAN's structures, at 480 and 480 eV. The structures were scaled by 0.993 for PBEsol and 1.010 for RPBE, which brings the pure host to that functional's own volume. As one of a random few per cent, r²SCAN's single points were repeated in VASP 6.6.1, at 520 eV and from our DFT code's moments, on the coarser mesh and with our DFT code's change to the finer one added. There is no spin–orbit coupling, and no vibration or temperature. Neighbours are listed out to 2.58 Å, or to 1.22 times the nearest one's distance if that is more.", "known_errors": "These segregation energies haven't been checked against measurements. Wider or longer cells, or denser k-meshes, moved the energies of ten substitutional solutes in nonmagnetic elemental metals by 0.005 eV (5%) on average, and at most by 0.02. Larger cells weren't tried in compounds. A search with three times the starts and no symmetry changed one of 13 cases drawn at random, none of them an interstitial, by over 0.01 eV. That was Ni in TiN, by 0.06, which can leave its site in several directions. A metal's expansion is an estimate, corrected by the finer mesh's stress and a guessed stiffness, and can differ by 0.05 Å from its relaxed structure's.", "segregation_energy_on_the_site_nearest_the_fault's_middle_eV": {"r2SCAN": 0.641, "PBEsol": 0.623, "RPBE": 0.662, "r2SCAN in VASP": 0.656}, "agreement": "The methods agree on the sign. They span 0.039, or 6% of their mean size.", "lowest_site_near_the_fault": {"height_ang": 2.4, "segregation_energy_eV": {"r2SCAN": -0.105, "PBEsol": -0.049, "RPBE": -0.065, "r2SCAN in VASP": -0.103}}, "sites": [{"height_ang": 0.98, "segregation_energy_eV": {"r2SCAN": 0.641, "PBEsol": 0.623, "RPBE": 0.662, "r2SCAN in VASP": 0.656}, "r2SCAN": {"without_the_guest": {"neighbours_ang": "1 Ti at 1.997, 2 Ti at 2.065, 2 Ti at 2.116", "bader_charge_e": -1.76}, "neighbours_ang": "1 Ti at 2.036, 2 Ti at 2.111, 2 Ti at 2.141", "move_off_the_site_ang": 0.07, "bader_charge_e": -1.66, "segregation_on_the_coarser_mesh_eV": 0.668}}, {"height_ang": 2.4, "segregation_energy_eV": {"r2SCAN": -0.105, "PBEsol": -0.049, "RPBE": -0.065, "r2SCAN in VASP": -0.103}, "r2SCAN": {"without_the_guest": {"neighbours_ang": "2 Ti at 2.047, 2 Ti at 2.116, 2 Ti at 2.126", "bader_charge_e": -1.85}, "neighbours_ang": "2 Ti at 2.093, 2 Ti at 2.113, 2 Ti at 2.170", "move_off_the_site_ang": 0.04, "bader_charge_e": -1.79, "segregation_on_the_coarser_mesh_eV": -0.089}}, {"height_ang": 3.92, "segregation_energy_eV": {"r2SCAN": 0.038}, "r2SCAN": {"without_the_guest": {"neighbours_ang": "4 Ti at 2.117, 2 Ti at 2.128", "bader_charge_e": -1.83}, "neighbours_ang": "2 Ti at 2.119, 2 Ti at 2.128, 2 Ti at 2.136", "move_off_the_site_ang": 0.0, "bader_charge_e": -1.79, "segregation_on_the_coarser_mesh_eV": 0.054}}, {"height_ang": 9.9, "segregation_energy_eV": {"r2SCAN": 0.016}, "r2SCAN": {"without_the_guest": {"neighbours_ang": "4 Ti at 2.116, 2 Ti at 2.121", "bader_charge_e": -1.83}, "neighbours_ang": "2 Ti at 2.117, 2 Ti at 2.123, 2 Ti at 2.129", "move_off_the_site_ang": 0.0, "bader_charge_e": -1.79, "segregation_on_the_coarser_mesh_eV": 0.041}}, {"height_ang": 11.39, "role": "the reference", "stands_at_eV": 0.0, "r2SCAN": {"without_the_guest": {"neighbours_ang": "6 Ti at 2.117", "bader_charge_e": -1.83}, "neighbours_ang": "2 Ti at 2.116, 4 Ti at 2.125", "move_off_the_site_ang": 0.0, "bader_charge_e": -1.79}}], "relaxation_volume_at_the_reference_from_the_cell's_pressure_r2SCAN_ang3": 3.2, "clean_fault_r2SCAN": {"energy_mJ_per_m2": 1446, "expansion_along_the_normal_ang": 0.37, "volume_for_each_site_ang3": 9.63}, "perfect_crystal_r2SCAN": {"space_group": "Fm-3m (225)", "unstrained_cell_to_which_the_indices_refer": {"a_ang": 4.232, "b_ang": 4.232, "c_ang": 4.232, "alpha": 90.0, "beta": 90.0, "gamma": 90.0}, "bulk_modulus_at_fixed_shape_and_sites_GPa": 296}, "structures_r2SCAN": {"about": "The atoms are those nearest the guest, in Å from it, with z along the fault's normal.", "cell_ang": [[5.985, -4.232, 0.0], [5.985, 4.232, 0.0], [0.0, -2.116, 22.804]], "at_a_height_of_0.98_ang": ["B 0.000 0.000 0.000", "Ti 0.000 0.000 -2.036", "Ti -1.494 0.000 1.491", "Ti 1.494 0.000 1.491", "Ti 0.000 2.139 0.070", "Ti 0.000 -2.141 0.071", "N 0.000 -2.134 -1.944", "N 0.000 2.132 -1.945", "N -1.499 -2.121 1.490", "N 1.499 -2.121 1.490", "N -1.499 2.121 1.490", "N 1.499 2.121 1.490", "N 0.000 0.000 3.026", "N 3.048 0.000 0.087", "N -3.048 0.000 0.087", "Ti 2.980 0.000 -1.908", "Ti -2.980 0.000 -1.908", "Ti 0.000 -2.109 2.996", "Ti 0.000 2.108 2.996", "Ti 2.993 -2.117 0.094", "Ti -2.993 -2.117 0.094", "N -1.524 -0.001 -3.355", "N 1.524 -0.001 -3.355"], "at_the_reference": ["B 0.000 0.000 0.000", "Ti 0.000 2.116 0.000", "Ti 0.000 -2.116 0.000", "Ti 1.502 0.000 1.503", "Ti 1.502 0.000 -1.503", "Ti -1.502 0.000 1.503", "Ti -1.502 0.000 -1.503", "N 1.504 -2.125 1.505", "N 1.504 2.125 -1.505", "N -1.504 2.125 1.505", "N -1.504 -2.125 -1.505", "N 1.504 2.125 1.505", "N 1.504 -2.125 -1.505", "N -1.504 -2.125 1.505", "N -1.504 2.125 -1.505", "N 3.008 0.000 0.000", "N -3.008 0.000 0.000", "N 0.000 0.000 3.014", "N 0.000 0.000 -3.014", "Ti -2.993 -2.116 0.000", "Ti 2.993 -2.116 0.000", "Ti 0.000 -2.120 3.006", "Ti 0.000 2.120 -3.006", "Ti 0.000 2.120 3.007", "Ti 0.000 -2.120 -3.007"]}, "run_times": ["r²SCAN relaxation of the perfect crystal, in our DFT code (2 atoms): 21 s on 8 vCPUs (AMD EPYC).", "r²SCAN single points of the perfect crystal, in our DFT code (30 atoms): 442 s on 8 vCPUs (AMD EPYC).", "r²SCAN relaxations and single points along a slip, in our DFT code, 6 runs (30 atoms): 153 to 212 s each on 16 vCPUs (AMD EPYC).", "a search of a guest's sites and forms on the learned potential PET-MAD (120 atoms): 47 s on 16 vCPUs (AMD EPYC).", "r²SCAN runs of the wide cell without a guest, in our DFT code, 2 runs (120 atoms): 230 to 891 s each on 16 vCPUs (AMD EPYC, AMD EPYC 9755).", "r²SCAN relaxation and single point of a guest at one site, in our DFT code, 5 runs (120 atoms): 1,043 to 5,167 s each on 16 vCPUs (AMD EPYC, Intel Xeon).", "PBEsol search for the perfect crystal's volume, in our DFT code (2 atoms): 8 s on 8 vCPUs (AMD EPYC).", "PBEsol single points on r²SCAN's structures, in our DFT code, 3 runs (120 atoms): 444 to 872 s each on 16 vCPUs (AMD EPYC 9755, Intel Xeon 6975P-C).", "RPBE search for the perfect crystal's volume, in our DFT code (2 atoms): 6 s on 8 vCPUs (AMD EPYC).", "RPBE single points on r²SCAN's structures, in our DFT code, 3 runs (120 atoms): 504 to 618 s each on 16 vCPUs (Intel Xeon, Intel Xeon 6975P-C, Intel Xeon Platinum 8488C)."]}